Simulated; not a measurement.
{"formula": "La10Tc2Br15", "space_group": "P-1", "property": "a calculation that gave no result", "of": {"calculation": "a fit to the energies of spin orders", "settings": {"transition": "Curie"}}, "method": {"name": "a fit to the energies of spin orders, for the crystal as relaxed in r²SCAN+rVV10", "program": "The DFT code for the ground state"}, "notes": ["The remaining notes are on the crystal's structure and ground state.", "r²SCAN+rVV10 can choose the wrong magnetic order, or give one to a crystal that really has none."], "caution": "The crystal's structure or ground state is in some doubt; see the notes after the results.", "structure": {"cell": {"a": 9.394, "b": 10.622, "c": 11.232, "alpha": 89.79, "beta": 67.72, "gamma": 68.08}, "sites": [["La", "2i", 0.1748, 0.4424, 0.2838], ["La", "2i", 0.2532, 0.095, 0.0533], ["La", "2i", 0.3326, 0.7422, 0.8124], ["La", "2i", 0.4134, 0.043, 0.3291], ["La", "2i", 0.4803, 0.6997, 0.0904], ["Tc", "2i", 0.482, 0.1996, 0.1176], ["Br", "1a", 0, 0, 0], ["Br", "2i", 0.0728, 0.6434, 0.768], ["Br", "2i", 0.1146, 0.2954, 0.516], ["Br", "2i", 0.1662, 0.945, 0.2906], ["Br", "2i", 0.2239, 0.5964, 0.0517], ["Br", "2i", 0.2859, 0.2382, 0.8114], ["Br", "2i", 0.3544, 0.8929, 0.5793], ["Br", "2i", 0.4024, 0.5476, 0.3419]], "relaxed_in": "r²SCAN+rVV10", "starting_structure": "a guess, made by putting other elements into another crystal's structure, and relaxing or resizing it with learned potentials"}, "ground_state": {"method": "r²SCAN+rVV10", "program": "dft", "energy_above_hull_meV_per_atom": 0, "magnetic_order": "ferromagnetic", "kind_of_order_is_decided_in_this_method": false}, "notes_on_the_results": {"notes": ["The calculation in r²SCAN+rVV10 gave no ordering temperature. The couplings were to be fitted to the energies of collinear orders. 15 runs were made, in cells of up to 54 atoms, of which 10 are left out, for moments that changed their sizes or directions. The k-meshes have 12 to 27 points. That leaves too few to fix the couplings, so there are no values. Spins that turn over or change size with their order don't follow a Heisenberg model.", "The remaining notes are on the crystal's structure and ground state.", "The magnetic order is undecided, since a rougher run with opposed spins, which are slight within the atomic spheres, ended near or below parallel spins and wasn't followed up.", "In r²SCAN+rVV10, a gap as narrow as this crystal's is often half the real one, or less."]}, "run_times": {"this_calculation": ["r²SCAN+rVV10 single point, 15 runs (spin-polarised): from 33 s to 4.1 min (both of those: 27 atoms, 3×3×3 k-mesh) on 16 vCPUs, summing to 29 min."]}}